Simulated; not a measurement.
{"material": "I-42d CuBS₂(110) on P4₂/mmc PtS(101)", "family": "junctions of semiconductors and insulators", "design": {"substrate": "PtS", "film": "CuBS2", "fit": 1}, "method": "One abrupt interface between two stoichiometric slabs in vacuum, at 0 K, with the film strained to the substrate. Indices are on the axes of each space group's standard setting. Each crystal was relaxed beforehand in r²SCAN+rVV10 in VASP. The learned potential PET-MAD ranked its faces and endings, and with D3 chose the arrangement, and but for magnetic metals and some other magnets set the film's thinning and inner displacements and each slab's far face, which DFT holds as they are. r²SCAN+rVV10 in our DFT code (PAW, 480 eV, dipole correction) relaxed up to 6 Å on each side of the interface, and the same atoms of each slab alone, for up to three pairs of endings. The values are those of the pair with the highest work of separation less the cost of its two cuts, which is the potential's less what the bare slabs gain in DFT. Band edges are those of the unstrained bulk crystals in HSE06, plus any spin–orbit shift from r²SCAN in VASP, lined up by the atoms' potentials in each slab's middle, and followed to the interface along any field there.", "check_against_measurements": {"summary": "The valence offsets were compared with published measurements on 103 pairs, whatever face was measured, and the conduction offsets on 40, many of them derived from measured gaps. They were 0.91 and 0.93 eV off (root mean square). Half of the valence offsets were within 0.38 eV, but 19 missed by over 1 eV, and the worst by 3.9 eV. Sorted afterwards, those with a face that is said to be made neutral by a partly filled plane, or with a warning of a field, did no better than predicting no change, and those with a gap of over 6 eV were about 1.2 eV off. The work and the dipole are unchecked. About a fifth of the library was added after this comparison: most of its magnets, ordered alloys and semimetals, every crystal of over 24 atoms, and those with Pr, Nd or a noble gas.", "properties": {"valence offset": {"bar": "missed, with a mean error in a change of 0.92 eV, against a bar of 0.35 and 1.76 for predicting no change", "least_change_taken_as_resolved": "0.95 eV"}, "conduction offset": {"bar": "missed, with a mean error in a change of 0.70 eV, against a bar of 0.35 and 1.42 for predicting no change", "least_change_taken_as_resolved": "0.95 eV"}}}, "known_limit": "Our DFT code often warns that a k-mesh, which is shifted off Γ, lacks the crystal's symmetry. For 107 bulk crystals with that warning, the HSE06 gaps were within 0.1 eV of VASP's. Its effect on the slabs is untested.", "warnings": ["Nothing tests how far the two crystals would react in time, or whether this interface could be grown. Other faces, endings or oxygen contents can give very different values."], "substrate": {"formula": "PtS", "space_group": "P4_2/mmc", "lattice_lengths_A": [3.476, 3.476, 6.121], "face": "(101)", "cells_in_the_ending": 1, "outer_planes_before_relaxing": "S, Pt₂ at 0.8 Å, S at 1.5 Å", "on_the_relaxed_bare_face": "each element's outermost atom lies at a depth of 0.0 Å for S and 0.8 Å for Pt", "hse06_gap_eV": 1.57, "r2scan_rvv10_gap_without_spin_orbit_coupling_eV": 0.8, "spin_orbit_coupling_included": true, "bare_ionisation_energy_eV": 6.04, "bare_electron_affinity_eV": 4.47}, "film": {"formula": "CuBS2", "space_group": "I-42d", "lattice_lengths_A": [4.974, 4.974, 9.012], "face": "(110)", "cells_in_the_ending": 1, "outer_planes_before_relaxing": "CuBS, S at 0.4 Å, CuBS at 1.9 Å, S at 2.1 Å", "on_the_relaxed_bare_face": "each element's outermost atom lies at a depth of 0.0 Å for S, 0.8 Å for Cu and 1.0 Å for B", "note": "The lattice lengths are the unstrained crystal's, and the bare levels the strained film's.", "hse06_gap_eV": 2.74, "r2scan_rvv10_gap_without_spin_orbit_coupling_eV": 1.91, "spin_orbit_coupling_included": true, "bare_ionisation_energy_eV": 6.09, "bare_electron_affinity_eV": 3.36}, "fit": "3 cells of CuBS₂(110) on 4 of PtS(101), with [1-10] along [010], in 97.9 Å² and 260 atoms; the film is strained by +4.2% and −1.2% in the plane and −1.2% along its normal", "values": {"valence_offset_eV": -0.39, "conduction_offset_eV": 0.78, "work_of_separation_J_per_m2": 0.48, "shortest_distance_across_A": 2.03, "interface_dipole_eV": -0.34, "alignment": "straddling (type I), with the lower conduction edge in PtS and the higher valence edge in PtS"}, "standard_errors": {}, "definitions": {"valence_offset_eV": "The film's valence edge less the substrate's.", "conduction_offset_eV": "The film's conduction edge less the substrate's.", "work_of_separation_J_per_m2": "The energy to part the interface into two relaxed slabs, with the film still strained.", "shortest_distance_across_A": "The shortest distance between an atom of the substrate and one of the film.", "interface_dipole_eV": "How far joining raises the film's levels against the substrate's, from where a common vacuum level puts them."}, "search": ["the learned potential PET-MAD, with D3's dispersion, relaxed 32 placings, and has a work of separation of 0.68 J/m² for this one", "PtS ends, before relaxing and in one cell of its face, in S, Pt₂ at 0.8 Å, S at 1.5 Å", "CuBS₂ ends, before relaxing and in one cell of its face, in CuBS, S at 0.4 Å, CuBS at 1.9 Å, S at 2.1 Å"], "other_endings": [], "bonding": "shortest distance across 2.03 Å (B–S, the film's atom first); contacts within 1.17 times their covalent radii and 0.7 Å of both atoms' shortest: B–S 1.0 per nm² at 2.03 Å, Cu–S 1.0 per nm² at 2.23 Å, S–Pt 2.0 per nm² at 2.32–2.51 Å, Cu–Pt 2.0 per nm² at 2.64–3.03 Å", "structure": {"cell_A": [[-6.953, 0.0, 0.0], [-3.476, -14.079, 0.0], [0.0, 0.0, 56.0]], "symbols": "S Pt Pt S S Pt Pt S S Pt Pt S S Pt Pt S S Pt Pt S S Pt Pt S S Pt Pt S S Pt Pt S S Pt Pt S S Pt Pt S S Pt Pt S S Pt Pt S S Pt Pt S S Pt Pt S S Pt Pt S S Pt Pt S S Pt Pt S S Pt Pt S S Pt Pt S S Pt Pt S S Pt Pt S S Pt Pt S S Pt Pt S S Pt Pt S S Pt Pt S S Pt Pt S S Pt Pt S S Pt Pt S S Pt Pt S S Pt Pt S S Pt Pt S S Pt Pt S S Cu B S S Cu B S S Cu B S S Cu B S S Cu B S S Cu B S S Cu B S S Cu B S S Cu B S S Cu B S S Cu B S S Cu B S S Cu B S S Cu B S S Cu B S S Cu B S S Cu B S S Cu B S S Cu B S S Cu B S S Cu B S S Cu B S S Cu B S S Cu B S S Cu B S S Cu B S S Cu B S S Cu B S S Cu B S S Cu B S S Cu B S S Cu B S S Cu B S", "substrate_atoms": 128, "positions_from_the_learned_potential_A": [[-6.95, -3.59, 6.92], [-5.22, -4.9, 7.71], [-6.95, -1.49, 7.72], [-6.95, -6.28, 8.37], [-6.95, -1.92, 9.93], [-5.21, -3.26, 10.64], [-6.95, -6.77, 10.65], [-6.95, -4.59, 11.4], [-6.95, -0.21, 12.91], [-5.21, -1.54, 13.66], [-6.95, -5.06, 13.66], [-6.95, -2.88, 14.42], [-6.95, -5.54, 15.93], [-5.21, -6.87, 16.69], [-6.95, -3.35, 16.69], [-6.95, -1.16, 17.44], [-6.95, -3.82, 18.95], [-5.21, -5.15, 19.71], [-6.95, -1.63, 19.71], [-6.95, -6.48, 20.47], [-6.95, -2.1, 21.98], [-5.21, -3.43, 22.73], [-6.95, -6.95, 22.73], [-6.95, -4.76, 23.49], [-6.92, -0.38, 25.0], [-5.2, -1.72, 25.76], [-6.96, -5.24, 25.76], [-6.95, -3.05, 26.51], [-6.95, -5.72, 28.02], [-5.25, -7.17, 28.55], [-6.71, -3.42, 28.76], [-6.73, -1.25, 29.5], [-3.48, -3.59, 6.92], [-1.74, -4.9, 7.71], [-3.47, -1.49, 7.72], [-3.48, -6.28, 8.37], [-3.47, -1.92, 9.93], [-1.74, -3.26, 10.64], [-3.48, -6.77, 10.65], [-3.47, -4.59, 11.4], [-3.48, -0.21, 12.91], [-1.74, -1.54, 13.66], [-3.48, -5.06, 13.66], [-3.48, -2.88, 14.42], [-3.48, -5.54, 15.93], [-1.74, -6.87, 16.69], [-3.48, -3.35, 16.69], [-3.48, -1.16, 17.44], [-3.48, -3.82, 18.95], [-1.74, -5.15, 19.71], [-3.48, -1.63, 19.71], [-3.48, -6.48, 20.47], [-3.48, -2.1, 21.98], [-1.74, -3.43, 22.73], [-3.48, -6.95, 22.73], [-3.48, -4.76, 23.49], [-3.46, -0.39, 24.98], [-1.72, -1.7, 25.75], [-3.46, -5.24, 25.75], [-3.44, -3.06, 26.48], [-3.49, -5.73, 28.01], [-1.77, -7.15, 28.63], [-3.37, -3.53, 28.73], [-3.26, -1.36, 29.41], [-6.95, -10.63, 6.92], [-5.22, -11.94, 7.71], [-6.95, -8.53, 7.72], [-6.95, -13.32, 8.37], [-6.95, -8.96, 9.93], [-5.21, -10.3, 10.64], [-6.95, -13.81, 10.65], [-6.95, -11.63, 11.4], [-6.95, -7.25, 12.91], [-5.21, -8.58, 13.66], [-6.95, -12.1, 13.66], [-6.95, -9.91, 14.42], [-6.95, -12.58, 15.93], [-5.21, -13.91, 16.69], [-6.95, -10.39, 16.69], [-6.95, -8.2, 17.44], [-6.95, -10.86, 18.95], [-5.21, -12.19, 19.71], [-6.95, -8.67, 19.71], [-6.95, -13.52, 20.47], [-6.95, -9.14, 21.98], [-5.21, -10.47, 22.73], [-6.95, -13.99, 22.73], [-6.95, -11.8, 23.49], [-6.94, -7.45, 25.02], [-5.2, -8.76, 25.85], [-6.9, -12.28, 25.72], [-6.93, -10.12, 26.56], [-6.72, -12.85, 27.9], [-1.5, -0.06, 28.64], [-6.78, -10.74, 28.77], [-6.97, -8.54, 29.33], [-3.48, -10.63, 6.92], [-8.69, -11.94, 7.71], [-3.47, -8.53, 7.72], [-3.48, -13.32, 8.37], [-3.47, -8.96, 9.93], [-8.69, -10.3, 10.64], [-3.48, -13.81, 10.65], [-3.47, -11.63, 11.4], [-3.48, -7.25, 12.91], [-8.69, -8.58, 13.66], [-3.48, -12.1, 13.66], [-3.48, -9.91, 14.42], [-3.48, -12.58, 15.93], [-8.69, -13.91, 16.69], [-3.48, -10.39, 16.69], [-3.48, -8.2, 17.44], [-3.48, -10.86, 18.95], [-8.69, -12.19, 19.71], [-3.48, -8.67, 19.71], [-3.48, -13.52, 20.47], [-3.48, -9.14, 21.98], [-8.69, -10.47, 22.73], [-3.48, -13.99, 22.73], [-3.48, -11.8, 23.49], [-3.46, -7.44, 25.02], [-8.68, -8.74, 25.88], [-3.4, -12.26, 25.75], [-3.45, -10.11, 26.62], [-3.23, -12.81, 27.96], [-4.97, -0.06, 28.63], [-3.24, -10.71, 28.85], [-3.56, -8.53, 29.46], [-5.61, -12.05, 49.08], [-7.53, -12.78, 48.31], [-4.24, -12.72, 48.17], [-9.54, -11.79, 48.49], [-7.63, -9.6, 47.12], [-5.7, -10.95, 47.09], [-2.29, -1.32, 46.92], [-3.88, -0.21, 46.7], [-9.07, -11.91, 45.36], [-4.03, -13.09, 45.18], [-7.53, -13.1, 45.17], [-5.97, -11.93, 45.02], [-4.23, -0.19, 43.62], [-2.32, -1.37, 43.45], [-5.79, -10.75, 43.45], [-7.34, -9.59, 43.26], [-5.6, -11.93, 41.89], [-7.53, -13.1, 41.7], [-4.05, -13.1, 41.71], [-9.44, -11.92, 41.53], [-7.71, -9.58, 40.15], [-5.79, -10.75, 39.98], [-2.31, -1.37, 39.97], [-3.87, -0.2, 39.79], [-9.08, -11.93, 38.42], [-4.05, -13.1, 38.23], [-7.52, -13.1, 38.23], [-5.97, -11.92, 38.06], [-4.23, -0.19, 36.67], [-2.32, -1.37, 36.5], [-5.79, -10.75, 36.5], [-7.34, -9.59, 36.32], [-5.62, -11.94, 34.86], [-7.55, -13.14, 34.63], [-4.04, -13.11, 34.7], [-9.45, -11.91, 34.49], [-7.72, -9.54, 33.15], [-5.91, -1.71, 32.45], [-2.3, -1.4, 32.95], [-4.02, -0.28, 32.59], [-9.26, -11.81, 31.28], [-4.3, -12.99, 31.19], [-7.61, -12.81, 31.46], [-6.2, -11.85, 30.87], [-2.13, -7.36, 49.08], [-4.06, -8.09, 48.31], [-7.71, -8.03, 48.17], [-6.06, -7.1, 48.49], [-4.15, -4.9, 47.12], [-2.22, -6.26, 47.09], [-9.24, -10.7, 46.92], [-3.88, -9.6, 46.7], [-5.6, -7.22, 45.36], [-7.51, -8.4, 45.18], [-4.06, -8.41, 45.17], [-2.49, -7.24, 45.02], [-4.23, -9.58, 43.62], [-9.27, -10.75, 43.45], [-2.31, -6.06, 43.45], [-3.87, -4.89, 43.26], [-2.13, -7.24, 41.89], [-4.05, -8.41, 41.7], [-7.52, -8.41, 41.71], [-5.97, -7.23, 41.53], [-4.23, -4.88, 40.15], [-2.32, -6.06, 39.98], [-9.26, -10.75, 39.97], [-3.87, -9.59, 39.79], [-5.6, -7.24, 38.42], [-7.53, -8.41, 38.23], [-4.05, -8.41, 38.23], [-2.49, -7.23, 38.06], [-4.23, -9.58, 36.67], [-9.27, -10.75, 36.5], [-2.31, -6.06, 36.5], [-3.87, -4.89, 36.32], [-2.13, -7.33, 35.04], [-4.01, -8.52, 34.7], [-7.49, -8.44, 34.77], [-5.9, -7.31, 34.67], [-4.17, -4.84, 33.36], [-5.82, -10.75, 32.88], [-9.34, -10.67, 32.91], [-3.89, -9.5, 32.67], [-5.42, -6.95, 31.55], [-7.37, -8.12, 31.48], [-3.74, -7.96, 31.35], [-2.31, -6.78, 31.33], [-5.61, -2.67, 49.08], [-7.53, -3.4, 48.31], [-4.24, -3.34, 48.17], [-2.58, -2.41, 48.49], [-0.68, -0.21, 47.12], [-5.7, -1.56, 47.09], [-5.77, -6.01, 46.92], [-7.36, -4.91, 46.7], [-2.12, -2.52, 45.36], [-4.03, -3.7, 45.18], [-7.53, -3.72, 45.17], [-5.97, -2.55, 45.02], [-7.71, -4.88, 43.62], [-5.79, -6.06, 43.45], [-5.79, -1.37, 43.45], [-0.39, -0.2, 43.26], [-5.6, -2.55, 41.89], [-7.53, -3.71, 41.7], [-4.05, -3.71, 41.71], [-2.49, -2.54, 41.53], [-0.75, -0.19, 40.15], [-5.79, -1.37, 39.98], [-5.79, -6.06, 39.97], [-7.34, -4.89, 39.79], [-2.13, -2.55, 38.42], [-4.05, -3.71, 38.23], [-7.52, -3.71, 38.23], [-5.97, -2.54, 38.06], [-7.71, -4.88, 36.67], [-5.79, -6.06, 36.5], [-5.79, -1.37, 36.5], [-0.39, -0.2, 36.32], [-5.59, -2.46, 34.9], [-7.55, -3.57, 34.9], [-4.04, -3.64, 34.82], [-2.51, -2.46, 34.58], [-0.77, -0.22, 33.07], [-2.28, -5.99, 33.36], [-5.66, -6.07, 33.21], [-7.27, -4.99, 33.18], [-1.83, -2.7, 31.53], [-3.58, -4.13, 31.25], [-7.2, -3.63, 32.0], [-5.77, -3.54, 30.9]], "relaxed_positions_A": [[-6.95, -3.59, 6.92], [-5.22, -4.9, 7.71], [-6.95, -1.49, 7.72], [-6.95, -6.28, 8.37], [-6.95, -1.92, 9.93], [-5.21, -3.26, 10.64], [-6.95, -6.77, 10.65], [-6.95, -4.59, 11.4], [-6.95, -0.21, 12.91], [-5.21, -1.54, 13.66], [-6.95, -5.06, 13.66], [-6.95, -2.88, 14.42], [-6.95, -5.54, 15.93], [-5.21, -6.87, 16.69], [-6.95, -3.35, 16.69], [-6.95, -1.16, 17.44], [-6.95, -3.82, 18.95], [-5.21, -5.15, 19.71], [-6.95, -1.63, 19.71], [-6.95, -6.48, 20.47], [-6.95, -2.1, 21.98], [-5.21, -3.43, 22.73], [-6.95, -6.95, 22.73], [-6.95, -4.76, 23.49], [-6.93, -0.38, 25.0], [-5.21, -1.71, 25.8], [-6.95, -5.23, 25.77], [-6.96, -3.06, 26.55], [-6.95, -5.73, 28.02], [-5.26, -7.2, 28.55], [-6.67, -3.4, 28.82], [-6.75, -1.23, 29.52], [-3.48, -3.59, 6.92], [-1.74, -4.9, 7.71], [-3.47, -1.49, 7.72], [-3.48, -6.28, 8.37], [-3.47, -1.92, 9.93], [-1.74, -3.26, 10.64], [-3.48, -6.77, 10.65], [-3.47, -4.59, 11.4], [-3.48, -0.21, 12.91], [-1.74, -1.54, 13.66], [-3.48, -5.06, 13.66], [-3.48, -2.88, 14.42], [-3.48, -5.54, 15.93], [-1.74, -6.87, 16.69], [-3.48, -3.35, 16.69], [-3.48, -1.16, 17.44], [-3.48, -3.82, 18.95], [-1.74, -5.15, 19.71], [-3.48, -1.63, 19.71], [-3.48, -6.48, 20.47], [-3.48, -2.1, 21.98], [-1.74, -3.43, 22.73], [-3.48, -6.95, 22.73], [-3.48, -4.76, 23.49], [-3.46, -0.39, 24.99], [-1.73, -1.71, 25.79], [-3.47, -5.24, 25.76], [-3.46, -3.06, 26.51], [-3.5, -5.77, 28.0], [-1.77, -7.19, 28.56], [-3.43, -3.55, 28.75], [-3.32, -1.38, 29.4], [-6.95, -10.63, 6.92], [-5.22, -11.94, 7.71], [-6.95, -8.53, 7.72], [-6.95, -13.32, 8.37], [-6.95, -8.96, 9.93], [-5.21, -10.3, 10.64], [-6.95, -13.81, 10.65], [-6.95, -11.63, 11.4], [-6.95, -7.25, 12.91], [-5.21, -8.58, 13.66], [-6.95, -12.1, 13.66], [-6.95, -9.91, 14.42], [-6.95, -12.58, 15.93], [-5.21, -13.91, 16.69], [-6.95, -10.39, 16.69], [-6.95, -8.2, 17.44], [-6.95, -10.86, 18.95], [-5.21, -12.19, 19.71], [-6.95, -8.67, 19.71], [-6.95, -13.52, 20.47], [-6.95, -9.14, 21.98], [-5.21, -10.47, 22.73], [-6.95, -13.99, 22.73], [-6.95, -11.8, 23.49], [-6.95, -7.44, 25.02], [-5.21, -8.75, 25.86], [-6.89, -12.28, 25.73], [-6.94, -10.12, 26.58], [-6.76, -12.85, 27.91], [-1.54, -0.11, 28.6], [-6.78, -10.73, 28.78], [-7.0, -8.54, 29.37], [-3.48, -10.63, 6.92], [-8.69, -11.94, 7.71], [-3.47, -8.53, 7.72], [-3.48, -13.32, 8.37], [-3.47, -8.96, 9.93], [-8.69, -10.3, 10.64], [-3.48, -13.81, 10.65], [-3.47, -11.63, 11.4], [-3.48, -7.25, 12.91], [-8.69, -8.58, 13.66], [-3.48, -12.1, 13.66], [-3.48, -9.91, 14.42], [-3.48, -12.58, 15.93], [-8.69, -13.91, 16.69], [-3.48, -10.39, 16.69], [-3.48, -8.2, 17.44], [-3.48, -10.86, 18.95], [-8.69, -12.19, 19.71], [-3.48, -8.67, 19.71], [-3.48, -13.52, 20.47], [-3.48, -9.14, 21.98], [-8.69, -10.47, 22.73], [-3.48, -13.99, 22.73], [-3.48, -11.8, 23.49], [-3.47, -7.44, 25.02], [-8.69, -8.75, 25.87], [-3.43, -12.26, 25.75], [-3.47, -10.1, 26.6], [-3.29, -12.81, 27.96], [-5.02, -0.08, 28.58], [-3.37, -10.7, 28.82], [-3.56, -8.51, 29.46], [-5.59, -12.03, 49.16], [-7.52, -12.77, 48.38], [-4.22, -12.71, 48.25], [-9.52, -11.77, 48.56], [-7.61, -9.58, 47.2], [-5.68, -10.93, 47.17], [-2.27, -1.3, 46.99], [-3.87, -0.2, 46.78], [-9.06, -11.89, 45.43], [-4.01, -13.07, 45.25], [-7.52, -13.08, 45.25], [-5.95, -11.92, 45.09], [-4.21, -0.17, 43.7], [-2.3, -1.35, 43.52], [-5.77, -10.74, 43.52], [-7.33, -9.57, 43.34], [-5.59, -11.91, 41.96], [-7.51, -13.08, 41.78], [-4.03, -13.08, 41.78], [-9.43, -11.91, 41.61], [-7.69, -9.56, 40.22], [-5.78, -10.74, 40.05], [-2.29, -1.35, 40.05], [-3.85, -0.18, 39.86], [-9.07, -11.91, 38.49], [-4.03, -13.08, 38.31], [-7.51, -13.08, 38.31], [-5.95, -11.91, 38.13], [-4.21, -0.17, 36.75], [-2.3, -1.35, 36.58], [-5.77, -10.74, 36.57], [-7.33, -9.57, 36.39], [-5.6, -11.93, 34.93], [-7.54, -13.14, 34.7], [-4.02, -13.1, 34.77], [-9.44, -11.9, 34.59], [-7.7, -9.52, 33.21], [-5.88, -1.72, 32.49], [-2.28, -1.41, 33.01], [-3.97, -0.29, 32.7], [-9.15, -11.83, 31.43], [-4.2, -12.92, 31.23], [-7.51, -12.78, 31.63], [-6.14, -11.85, 30.93], [-2.11, -7.34, 49.16], [-4.04, -8.07, 48.38], [-7.7, -8.01, 48.25], [-6.05, -7.08, 48.56], [-4.14, -4.89, 47.2], [-2.21, -6.24, 47.17], [-9.23, -10.68, 46.99], [-3.87, -9.58, 46.78], [-5.58, -7.2, 45.43], [-7.49, -8.38, 45.25], [-4.04, -8.39, 45.25], [-2.47, -7.22, 45.09], [-4.21, -9.56, 43.7], [-9.25, -10.74, 43.52], [-2.29, -6.04, 43.52], [-3.85, -4.88, 43.34], [-2.11, -7.22, 41.96], [-4.03, -8.39, 41.78], [-7.51, -8.39, 41.78], [-5.95, -7.21, 41.61], [-4.21, -4.87, 40.22], [-2.3, -6.04, 40.05], [-9.25, -10.74, 40.05], [-3.85, -9.57, 39.86], [-5.59, -7.22, 38.49], [-7.51, -8.39, 38.31], [-4.03, -8.39, 38.31], [-2.48, -7.21, 38.13], [-4.21, -9.56, 36.75], [-9.25, -10.74, 36.58], [-2.29, -6.04, 36.57], [-3.85, -4.88, 36.39], [-2.11, -7.3, 35.09], [-3.99, -8.49, 34.76], [-7.48, -8.41, 34.84], [-5.88, -7.29, 34.75], [-4.16, -4.82, 33.44], [-5.79, -10.75, 32.92], [-9.31, -10.66, 33.01], [-3.87, -9.49, 32.73], [-5.45, -6.95, 31.62], [-7.42, -8.08, 31.52], [-3.76, -7.93, 31.4], [-2.35, -6.73, 31.39], [-5.59, -2.65, 49.16], [-7.52, -3.38, 48.38], [-4.22, -3.32, 48.25], [-2.57, -2.39, 48.56], [-0.66, -0.19, 47.2], [-5.68, -1.55, 47.17], [-5.75, -5.99, 46.99], [-7.34, -4.89, 46.78], [-2.1, -2.51, 45.43], [-4.01, -3.69, 45.25], [-7.52, -3.7, 45.25], [-5.95, -2.53, 45.09], [-7.69, -4.87, 43.7], [-5.78, -6.04, 43.52], [-5.77, -1.35, 43.52], [-0.38, -0.18, 43.34], [-5.59, -2.53, 41.96], [-7.51, -3.7, 41.78], [-4.03, -3.7, 41.78], [-2.48, -2.52, 41.61], [-0.74, -0.17, 40.22], [-5.78, -1.35, 40.05], [-5.77, -6.04, 40.05], [-7.33, -4.88, 39.86], [-2.11, -2.53, 38.49], [-4.03, -3.7, 38.31], [-7.51, -3.7, 38.31], [-5.95, -2.52, 38.13], [-7.69, -4.87, 36.75], [-5.78, -6.04, 36.58], [-5.77, -1.35, 36.57], [-0.38, -0.18, 36.39], [-5.57, -2.44, 34.98], [-7.53, -3.56, 34.97], [-4.03, -3.63, 34.9], [-2.48, -2.45, 34.66], [-0.73, -0.22, 33.13], [-2.25, -5.94, 33.41], [-5.65, -6.06, 33.28], [-7.24, -4.95, 33.24], [-1.82, -2.7, 31.59], [-3.54, -4.22, 31.3], [-7.16, -3.6, 32.05], [-5.73, -3.53, 30.93]], "largest_force_eV_per_A": 0.064}, "run_times": ["structure search with the learned potential PET-MAD and D3 (260 atoms): 530 s on 16 vCPUs (AMD EPYC).", "r²SCAN+rVV10 potentials and edges of a bulk crystal in our DFT code, 2 runs (4 to 8 atoms): 5 to 8 s each on 16 vCPUs (AMD EPYC, Intel Xeon).", "HSE06 band edges of a bulk crystal in our DFT code, 2 runs (4 to 8 atoms): 8 to 9 s each on 16 vCPUs (AMD EPYC, Intel Xeon).", "r²SCAN+rVV10 relaxation of a slab in our DFT code, 3 runs (128 to 260 atoms): 132 to 1,353 s each on 16 vCPUs (AMD EPYC).", "r²SCAN+rVV10 single point of a slab in our DFT code, 3 runs (128 to 260 atoms): 67 to 456 s each on 16 vCPUs (AMD EPYC)."]}